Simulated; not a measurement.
{"material": "C2/c ZrMo₂O₈(001) on Pbam PbZrO₃(100)", "family": "junctions of semiconductors and insulators", "design": {"substrate": "PbZrO3", "film": "ZrMo2O8", "fit": 1}, "method": "One abrupt interface between two stoichiometric slabs in vacuum, at 0 K, with the film strained to the substrate. Indices are on the axes of each space group's standard setting. Each crystal was relaxed beforehand in r²SCAN+rVV10 in VASP. The learned potential PET-MAD ranked its faces and endings, and with D3 chose the arrangement, and but for magnetic metals and some other magnets set the film's thinning and inner displacements and each slab's far face, which DFT holds as they are. r²SCAN+rVV10 in our DFT code (PAW, 480 eV, dipole correction) relaxed up to 6 Å on each side of the interface, and the same atoms of each slab alone, for up to three pairs of endings. The values are those of the pair with the highest work of separation less the cost of its two cuts, which is the potential's less what the bare slabs gain in DFT. Band edges are those of the unstrained bulk crystals in HSE06, plus any spin–orbit shift from r²SCAN in VASP, lined up by the atoms' potentials in each slab's middle, and followed to the interface along any field there.", "check_against_measurements": {"summary": "The valence offsets were compared with published measurements on 103 pairs, whatever face was measured, and the conduction offsets on 40, many of them derived from measured gaps. They were 0.91 and 0.93 eV off (root mean square). Half of the valence offsets were within 0.38 eV, but 19 missed by over 1 eV, and the worst by 3.9 eV. Sorted afterwards, those with a face that is said to be made neutral by a partly filled plane, or with a warning of a field, did no better than predicting no change, and those with a gap of over 6 eV were about 1.2 eV off. The work and the dipole are unchecked. About a fifth of the library was added after this comparison: most of its magnets, ordered alloys and semimetals, every crystal of over 24 atoms, and those with Pr, Nd or a noble gas.", "properties": {"valence offset": {"bar": "missed, with a mean error in a change of 0.92 eV, against a bar of 0.35 and 1.76 for predicting no change", "least_change_taken_as_resolved": "0.95 eV"}, "conduction offset": {"bar": "missed, with a mean error in a change of 0.70 eV, against a bar of 0.35 and 1.42 for predicting no change", "least_change_taken_as_resolved": "0.95 eV"}}}, "warnings": ["Only those faces of PbZrO₃ that have small cells were tried, so it may have one of lower energy.", "Nothing tests how far the two crystals would react in time, or whether this interface could be grown. Other faces, endings or oxygen contents can give very different values."], "caution": "Some of these results are doubtful; see the notes after them.", "substrate": {"formula": "PbZrO3", "space_group": "Pbam", "lattice_lengths_A": [5.88, 11.804, 8.193], "face": "(100)", "cells_in_the_ending": 1, "outer_planes_before_relaxing": "O₂, Pb₂Zr₂ at 0.4 Å, O₆ at 1.7 Å, O₂ at 1.9 Å (the cut goes through a plane of Pb₃Zr₄O₃, and leaves it partly filled, with Pb₂Zr₂O)", "on_the_relaxed_bare_face": "each element's outermost atom lies at a depth of 0.0 Å for O, 0.6 Å for Zr and 0.8 Å for Pb", "hse06_gap_eV": 3.53, "r2scan_rvv10_gap_without_spin_orbit_coupling_eV": 3.12, "spin_orbit_coupling_included": true, "bare_ionisation_energy_eV": 5.63, "bare_electron_affinity_eV": 2.1}, "film": {"formula": "ZrMo2O8", "space_group": "C2/c", "lattice_lengths_A": [11.479, 7.852, 7.46], "face": "(001)", "cells_in_the_ending": 1, "outer_planes_before_relaxing": "O₂, O₂ at 0.8 Å, ZrMo₂ at 1.2 Å, O₂ at 1.6 Å", "on_the_relaxed_bare_face": "each element's outermost atom lies at a depth of 0.0 Å for O, 1.4 Å for Mo and 1.5 Å for Zr", "note": "The lattice lengths are the unstrained crystal's, and the bare levels the strained film's.", "hse06_gap_eV": 4.33, "r2scan_rvv10_gap_without_spin_orbit_coupling_eV": 3.3, "spin_orbit_coupling_included": true, "bare_ionisation_energy_eV": 9.33, "bare_electron_affinity_eV": 5.0}, "fit": "2 cells of ZrMo₂O₈(001) on 1 of PbZrO₃(100), with [010] along [001], in 96.7 Å² and 272 atoms; the film is strained by +4.3% and +2.8% in the plane and −2.6% along its normal", "values": {"valence_offset_eV": -3.42, "conduction_offset_eV": -2.62, "work_of_separation_J_per_m2": 0.83, "shortest_distance_across_A": 1.93, "interface_dipole_eV": 0.28, "alignment": "staggered (type II), with the lower conduction edge in ZrMo₂O₈ and the higher valence edge in PbZrO₃"}, "standard_errors": {"work_of_separation_J_per_m2": 0.01, "valence_offset_eV": 0.01, "conduction_offset_eV": 0.01, "interface_dipole_eV": 0.08}, "definitions": {"valence_offset_eV": "The film's valence edge less the substrate's.", "conduction_offset_eV": "The film's conduction edge less the substrate's.", "work_of_separation_J_per_m2": "The energy to part the interface into two relaxed slabs, with the film still strained.", "shortest_distance_across_A": "The shortest distance between an atom of the substrate and one of the film.", "interface_dipole_eV": "How far joining raises the film's levels against the substrate's, from where a common vacuum level puts them.", "standard_errors": "Rough allowances for tied endings, a field in a slab, charge in r²SCAN's bands or a semimetal's gap on the k-mesh. They aren't statistical, and leave out the method's own error."}, "search": ["the learned potential PET-MAD, with D3's dispersion, relaxed 32 placings of 2 pairs of endings, and has a work of separation of 1.02 J/m² for this one", "PbZrO₃ ends, before relaxing and in one cell of its face, in O₂, Pb₂Zr₂ at 0.4 Å, O₆ at 1.7 Å, O₂ at 1.9 Å (the cut goes through a plane of Pb₃Zr₄O₃, and leaves it partly filled, with Pb₂Zr₂O)", "ZrMo₂O₈ ends, before relaxing and in one cell of its face, in O₂, O₂ at 0.8 Å, ZrMo₂ at 1.2 Å, O₂ at 1.6 Å"], "other_endings": ["in the same DFT with PbZrO₃ ending in PbO₂, PbZr₂ at 0.4 Å, O₆ at 1.7 Å, O₂ at 1.9 Å (the cut goes through a plane of Pb₂Zr₄O₂, and leaves it partly filled, with PbZr₂O₂), which ranks 0.01 J/m² behind: valence offset −3.39 eV, conduction offset −2.60 eV, dipole +0.44 eV and work of separation 0.81 J/m², with a bare ionisation energy of 5.50 eV for PbZrO₃ and Zr–O nearest across (its joined cell's furthest atom, of O, moved 1.24 Å; less sure, for a rearranged joined cell and a rearranged bare slab)", "another pair of endings ties with the first, in this ranking or in the potential's alone, so its values could have come first"], "bonding": "shortest distance across 1.93 Å (Zr–O, the film's atom first); contacts within 1.17 times their covalent radii and 0.7 Å of both atoms' shortest: Zr–O 1.0 per nm² at 1.93 Å, O–Zr 3.1 per nm² at 2.27–2.67 Å", "structure": {"cell_A": [[8.193, 0.0, 0.0], [0.0, 11.804, 0.0], [0.0, 0.0, 53.76]], "symbols": "O O Zr Zr Pb Pb O O O O O O O O O Pb Pb O Zr Zr Zr Zr O Pb Pb O O O O O O O O O O Pb Pb O Zr Zr Zr Zr O Pb Pb O O O O O O O O O O Pb Pb O Zr Zr Zr Zr O Pb Pb O O O O O O O O O O Pb Pb O Zr Zr Zr Zr O Pb Pb O O O O O O O O O O Pb Pb O Zr Zr Zr Zr O Pb Pb O O O O O O O O O O Pb Pb O Zr Zr Zr Zr O Pb Pb O O O O O O O O O Pb Pb Zr Zr O O O O O O Mo Zr Mo O O O O O O O O Mo Zr Mo O O O O O O O O Mo Zr Mo O O O O O O O O Mo Zr Mo O O O O O O O O Mo Zr Mo O O O O O O O O Mo Zr Mo O O O O O O O O Mo Zr Mo O O O O O O O O Mo Zr Mo O O O O O O O O Mo Zr Mo O O O O O O O O Mo Zr Mo O O O O O O O O Mo Zr Mo O O O O O O O O Mo Zr Mo O O O O", "substrate_atoms": 140, "positions_from_the_learned_potential_A": [[0.01, 1.43, 6.71], [4.1, 1.38, 6.77], [2.07, 1.3, 7.32], [6.13, 1.26, 7.31], [8.16, 4.05, 7.47], [4.18, 4.57, 7.53], [1.9, 2.95, 8.34], [6.3, 2.93, 8.29], [5.84, 5.67, 8.49], [2.52, 5.72, 8.51], [6.1, 11.78, 8.69], [2.06, 11.71, 8.6], [6.6, 8.8, 8.79], [1.73, 8.58, 9.02], [0.02, 4.57, 9.69], [3.66, 7.38, 9.66], [8.13, 7.49, 8.17], [4.12, 3.99, 9.91], [6.16, 10.19, 10.07], [1.99, 10.26, 10.09], [6.13, 4.52, 10.16], [2.07, 4.44, 10.13], [4.07, 9.98, 10.25], [8.17, 1.46, 10.41], [4.15, 1.39, 10.45], [8.19, 10.74, 10.52], [6.38, 2.8, 11.35], [1.81, 2.85, 11.4], [2.43, 0.03, 11.56], [5.75, 0.02, 11.58], [2.3, 5.98, 11.45], [5.98, 5.85, 11.62], [1.86, 9.05, 11.85], [6.35, 9.03, 11.82], [0.0, 1.11, 12.75], [4.1, 10.35, 12.76], [0.0, 10.28, 12.8], [4.1, 1.86, 12.89], [2.05, 7.37, 12.99], [6.14, 7.37, 12.99], [2.05, 1.47, 13.09], [6.14, 1.47, 13.09], [4.1, 7.76, 13.19], [0.0, 4.38, 13.28], [4.1, 4.45, 13.32], [0.0, 7.01, 13.33], [1.79, 3.09, 14.33], [6.41, 3.09, 14.33], [5.75, 5.9, 14.51], [2.44, 5.9, 14.51], [5.96, 0.0, 14.51], [2.23, 0.0, 14.51], [6.41, 8.72, 14.69], [1.79, 8.72, 14.69], [0.0, 4.79, 15.69], [4.1, 7.35, 15.7], [0.0, 7.42, 15.74], [4.1, 4.04, 15.83], [6.14, 10.34, 15.93], [2.05, 10.34, 15.93], [6.14, 4.43, 16.03], [2.05, 4.43, 16.03], [4.1, 9.95, 16.13], [0.0, 1.52, 16.22], [4.1, 1.45, 16.26], [0.0, 10.69, 16.27], [6.41, 2.82, 17.27], [1.79, 2.82, 17.27], [2.44, 0.0, 17.45], [5.75, 0.0, 17.45], [2.23, 5.9, 17.45], [5.96, 5.9, 17.45], [1.79, 8.99, 17.63], [6.41, 8.99, 17.63], [0.0, 1.11, 18.63], [4.1, 10.35, 18.64], [0.0, 10.28, 18.68], [4.1, 1.86, 18.77], [2.05, 7.37, 18.87], [6.14, 7.37, 18.87], [2.05, 1.47, 18.97], [6.14, 1.47, 18.97], [4.1, 7.76, 19.07], [0.0, 4.38, 19.16], [4.1, 4.45, 19.2], [0.0, 7.01, 19.22], [1.79, 3.09, 20.21], [6.41, 3.09, 20.21], [5.75, 5.9, 20.39], [2.44, 5.9, 20.39], [5.96, 0.0, 20.39], [2.23, 0.0, 20.39], [6.41, 8.72, 20.57], [1.79, 8.72, 20.57], [0.0, 4.79, 21.57], [4.1, 7.35, 21.58], [0.0, 7.42, 21.62], [4.1, 4.04, 21.71], [6.14, 10.34, 21.81], [2.05, 10.34, 21.81], [6.14, 4.43, 21.91], [2.05, 4.43, 21.91], [4.1, 9.95, 22.01], [8.14, 1.51, 22.17], [4.04, 1.45, 22.2], [0.01, 10.63, 22.1], [6.47, 2.9, 23.23], [1.74, 2.83, 23.15], [2.43, 0.04, 23.29], [5.71, 0.08, 23.23], [2.23, 6.02, 23.18], [6.03, 6.0, 23.21], [1.94, 9.04, 23.55], [6.38, 9.08, 23.54], [8.15, 1.06, 24.44], [4.09, 10.32, 24.47], [0.01, 10.22, 24.59], [4.02, 1.92, 24.77], [2.12, 7.29, 24.71], [6.18, 7.33, 24.69], [1.95, 1.45, 24.87], [6.08, 1.51, 24.91], [4.18, 7.85, 24.97], [7.94, 4.24, 25.31], [3.59, 3.86, 26.52], [0.09, 7.26, 24.97], [1.61, 3.0, 26.1], [6.46, 2.93, 26.17], [6.12, 6.17, 26.35], [2.61, 5.92, 26.18], [6.09, 11.65, 26.13], [2.11, 11.71, 26.27], [6.61, 8.85, 26.47], [1.89, 8.74, 26.66], [4.13, 7.28, 27.26], [8.05, 7.25, 27.31], [6.14, 10.41, 27.59], [2.18, 10.4, 27.68], [4.17, 10.09, 27.87], [0.07, 10.43, 28.44], [1.87, 6.33, 47.05], [1.21, 9.89, 46.69], [3.91, 10.13, 46.0], [6.83, 6.66, 46.14], [2.22, 5.58, 45.57], [4.07, 2.46, 45.58], [2.4, 10.84, 45.68], [6.67, 9.66, 45.79], [3.76, 6.15, 45.1], [5.04, 0.72, 44.57], [1.38, 9.43, 44.4], [2.75, 11.21, 43.73], [7.34, 8.14, 43.65], [4.56, 8.13, 43.17], [5.78, 10.56, 43.0], [1.86, 9.66, 42.55], [4.27, 0.38, 42.6], [5.96, 8.83, 42.58], [1.69, 7.91, 42.32], [4.54, 4.37, 41.9], [3.3, 10.37, 41.55], [6.91, 7.35, 41.45], [5.54, 9.09, 40.69], [5.07, 0.17, 40.58], [3.76, 6.21, 40.15], [2.52, 8.57, 39.75], [6.46, 7.59, 39.55], [4.07, 10.13, 39.52], [2.34, 6.82, 39.5], [2.54, 11.75, 39.28], [3.77, 2.38, 38.96], [5.07, 8.33, 38.48], [5.56, 11.2, 38.37], [2.83, 7.05, 37.61], [3.3, 9.92, 37.5], [4.6, 4.07, 37.03], [5.83, 6.5, 36.69], [6.03, 11.43, 36.48], [4.3, 8.12, 36.45], [1.91, 10.66, 36.43], [5.84, 9.68, 36.23], [4.61, 0.24, 35.85], [3.3, 6.27, 35.4], [2.81, 9.15, 35.3], [5.54, 5.0, 34.54], [5.07, 7.88, 34.43], [3.84, 2.03, 34.04], [6.71, 10.37, 33.62], [2.42, 9.46, 33.4], [4.08, 6.03, 33.47], [6.53, 8.61, 33.49], [2.54, 7.73, 32.83], [3.85, 10.14, 32.86], [1.1, 10.17, 32.28], [5.67, 6.99, 32.33], [6.95, 8.78, 31.6], [3.35, 5.73, 31.54], [4.58, 0.63, 31.33], [1.56, 8.59, 30.03], [5.7, 7.51, 30.5], [4.24, 4.13, 30.45], [2.06, 6.88, 30.63], [5.56, 5.85, 29.82], [4.1, 8.1, 30.38], [6.63, 8.57, 29.31], [2.48, 5.94, 29.22], [5.97, 0.43, 47.05], [5.3, 3.99, 46.69], [8.0, 4.23, 46.0], [2.73, 0.76, 46.14], [6.32, 11.49, 45.57], [8.17, 8.36, 45.58], [6.5, 4.93, 45.68], [2.58, 3.76, 45.79], [7.85, 0.24, 45.1], [0.95, 6.62, 44.57], [5.48, 3.52, 44.4], [6.84, 5.3, 43.73], [3.24, 2.24, 43.65], [0.46, 2.22, 43.17], [1.69, 4.66, 43.0], [5.95, 3.76, 42.55], [0.17, 6.29, 42.6], [1.86, 2.93, 42.58], [5.79, 2.01, 42.32], [0.44, 10.28, 41.9], [7.39, 4.47, 41.55], [2.81, 1.44, 41.45], [1.45, 3.19, 40.69], [0.97, 6.07, 40.58], [7.86, 0.31, 40.15], [6.62, 2.67, 39.75], [2.36, 1.69, 39.55], [8.17, 4.22, 39.52], [6.44, 0.91, 39.5], [6.63, 5.85, 39.28], [7.87, 8.28, 38.96], [0.98, 2.43, 38.48], [1.46, 5.29, 38.37], [6.92, 1.14, 37.61], [7.39, 4.02, 37.5], [0.5, 9.97, 37.03], [1.73, 0.6, 36.69], [1.93, 5.53, 36.48], [0.2, 2.22, 36.45], [6.01, 4.76, 36.43], [1.75, 3.78, 36.23], [0.51, 6.15, 35.85], [7.39, 0.37, 35.4], [6.91, 3.25, 35.3], [1.45, 10.9, 34.54], [0.97, 1.98, 34.43], [7.96, 8.02, 34.13], [2.6, 4.42, 33.71], [6.54, 3.54, 33.42], [0.05, 0.18, 33.36], [2.42, 2.67, 33.43], [6.73, 1.81, 32.85], [7.92, 4.29, 32.87], [5.15, 4.22, 32.35], [1.56, 1.19, 32.19], [2.88, 3.02, 31.57], [7.47, 11.69, 31.32], [0.53, 6.32, 31.09], [5.83, 2.83, 30.26], [2.02, 1.63, 30.28], [0.03, 9.92, 30.37], [6.06, 1.06, 30.64], [2.16, 11.78, 29.64], [0.46, 2.12, 29.86], [3.15, 2.73, 29.25], [6.05, 0.23, 29.1]], "relaxed_positions_A": [[0.01, 1.43, 6.71], [4.1, 1.38, 6.77], [2.07, 1.3, 7.32], [6.13, 1.26, 7.31], [8.16, 4.05, 7.47], [4.18, 4.57, 7.53], [1.9, 2.95, 8.34], [6.3, 2.93, 8.29], [5.84, 5.67, 8.49], [2.52, 5.72, 8.51], [6.1, 11.78, 8.69], [2.06, 11.71, 8.6], [6.6, 8.8, 8.79], [1.73, 8.58, 9.02], [0.02, 4.57, 9.69], [3.66, 7.38, 9.66], [8.13, 7.49, 8.17], [4.12, 3.99, 9.91], [6.16, 10.19, 10.07], [1.99, 10.26, 10.09], [6.13, 4.52, 10.16], [2.07, 4.44, 10.13], [4.07, 9.98, 10.25], [8.17, 1.46, 10.41], [4.15, 1.39, 10.45], [8.19, 10.74, 10.52], [6.38, 2.8, 11.35], [1.81, 2.85, 11.4], [2.43, 0.03, 11.56], [5.75, 0.02, 11.58], [2.3, 5.98, 11.45], [5.98, 5.85, 11.62], [1.86, 9.05, 11.85], [6.35, 9.03, 11.82], [0.0, 1.11, 12.75], [4.1, 10.35, 12.76], [0.0, 10.28, 12.8], [4.1, 1.86, 12.89], [2.05, 7.37, 12.99], [6.14, 7.37, 12.99], [2.05, 1.47, 13.09], [6.14, 1.47, 13.09], [4.1, 7.76, 13.19], [0.0, 4.38, 13.28], [4.1, 4.45, 13.32], [0.0, 7.01, 13.33], [1.79, 3.09, 14.33], [6.41, 3.09, 14.33], [5.75, 5.9, 14.51], [2.44, 5.9, 14.51], [5.96, 0.0, 14.51], [2.23, 0.0, 14.51], [6.41, 8.72, 14.69], [1.79, 8.72, 14.69], [0.0, 4.79, 15.69], [4.1, 7.35, 15.7], [0.0, 7.42, 15.74], [4.1, 4.04, 15.83], [6.14, 10.34, 15.93], [2.05, 10.34, 15.93], [6.14, 4.43, 16.03], [2.05, 4.43, 16.03], [4.1, 9.95, 16.13], [0.0, 1.52, 16.22], [4.1, 1.45, 16.26], [0.0, 10.69, 16.27], [6.41, 2.82, 17.27], [1.79, 2.82, 17.27], [2.44, 0.0, 17.45], [5.75, 0.0, 17.45], [2.23, 5.9, 17.45], [5.96, 5.9, 17.45], [1.79, 8.99, 17.63], [6.41, 8.99, 17.63], [0.0, 1.11, 18.63], [4.1, 10.35, 18.64], [0.0, 10.28, 18.68], [4.1, 1.86, 18.77], [2.05, 7.37, 18.87], [6.14, 7.37, 18.87], [2.05, 1.47, 18.97], [6.14, 1.47, 18.97], [4.1, 7.76, 19.07], [0.0, 4.38, 19.16], [4.1, 4.45, 19.2], [0.0, 7.01, 19.22], [1.79, 3.09, 20.21], [6.41, 3.09, 20.21], [5.75, 5.9, 20.39], [2.44, 5.9, 20.39], [5.96, 0.0, 20.39], [2.23, 0.0, 20.39], [6.41, 8.72, 20.57], [1.79, 8.72, 20.57], [0.0, 4.79, 21.57], [4.1, 7.35, 21.58], [0.0, 7.42, 21.62], [4.1, 4.04, 21.71], [6.14, 10.34, 21.81], [2.05, 10.34, 21.81], [6.14, 4.43, 21.91], [2.05, 4.43, 21.91], [4.1, 9.95, 22.01], [8.15, 1.53, 22.13], [4.06, 1.41, 22.08], [0.01, 10.63, 22.18], [6.51, 2.91, 23.25], [1.7, 2.83, 23.17], [2.47, 0.06, 23.29], [5.68, 0.1, 23.24], [2.21, 6.03, 23.19], [6.02, 6.0, 23.23], [1.94, 9.05, 23.58], [6.35, 9.1, 23.58], [8.16, 1.04, 24.45], [4.09, 10.34, 24.44], [0.02, 10.27, 24.57], [4.02, 1.99, 24.83], [2.12, 7.3, 24.7], [6.16, 7.34, 24.66], [1.96, 1.47, 24.83], [6.08, 1.54, 24.88], [4.17, 7.85, 25.0], [7.98, 4.19, 25.23], [3.61, 3.84, 26.49], [0.08, 7.25, 25.02], [1.61, 2.99, 26.11], [6.53, 2.91, 26.18], [6.07, 6.18, 26.37], [2.63, 5.91, 26.18], [6.07, 11.66, 26.12], [2.12, 11.71, 26.26], [6.59, 8.83, 26.53], [1.9, 8.74, 26.68], [4.14, 7.25, 27.24], [7.99, 7.17, 27.28], [6.11, 10.43, 27.57], [2.19, 10.4, 27.64], [4.17, 10.15, 27.96], [0.07, 10.44, 28.51], [1.87, 6.35, 47.11], [1.21, 9.91, 46.75], [3.91, 10.15, 46.06], [6.83, 6.68, 46.2], [2.22, 5.6, 45.63], [4.07, 2.48, 45.64], [2.4, 10.86, 45.74], [6.67, 9.68, 45.85], [3.76, 6.17, 45.17], [5.04, 0.74, 44.64], [1.38, 9.44, 44.47], [2.75, 11.22, 43.79], [7.34, 8.16, 43.71], [4.56, 8.14, 43.23], [5.78, 10.58, 43.06], [1.86, 9.68, 42.62], [4.27, 0.4, 42.66], [5.96, 8.85, 42.64], [1.69, 7.93, 42.38], [4.54, 4.39, 41.96], [3.3, 10.39, 41.61], [6.91, 7.36, 41.51], [5.54, 9.11, 40.75], [5.07, 0.19, 40.64], [3.76, 6.23, 40.21], [2.52, 8.59, 39.81], [6.46, 7.61, 39.61], [4.07, 10.15, 39.59], [2.34, 6.84, 39.56], [2.54, 11.77, 39.34], [3.77, 2.4, 39.02], [5.07, 8.35, 38.54], [5.56, 11.22, 38.43], [2.83, 7.06, 37.67], [3.3, 9.94, 37.56], [4.6, 4.09, 37.09], [5.83, 6.52, 36.76], [6.03, 11.45, 36.54], [4.3, 8.14, 36.51], [1.91, 10.68, 36.49], [5.84, 9.7, 36.29], [4.61, 0.26, 35.91], [3.3, 6.29, 35.46], [2.81, 9.17, 35.36], [5.54, 5.02, 34.6], [5.07, 7.9, 34.49], [3.85, 2.03, 34.08], [6.74, 10.36, 33.7], [2.41, 9.47, 33.44], [4.08, 6.05, 33.5], [6.53, 8.6, 33.51], [2.56, 7.73, 32.94], [3.86, 10.14, 32.92], [1.11, 10.18, 32.34], [5.69, 6.98, 32.4], [6.92, 8.79, 31.65], [3.33, 5.72, 31.61], [4.59, 0.59, 31.34], [1.55, 8.55, 30.11], [5.71, 7.5, 30.54], [4.21, 4.14, 30.43], [2.06, 6.83, 30.63], [5.55, 5.82, 29.91], [4.11, 8.11, 30.45], [6.65, 8.54, 29.37], [2.52, 5.86, 29.26], [5.97, 0.45, 47.11], [5.3, 4.01, 46.75], [8.0, 4.25, 46.06], [2.73, 0.78, 46.2], [6.32, 11.51, 45.63], [8.17, 8.38, 45.64], [6.5, 4.95, 45.74], [2.58, 3.78, 45.85], [7.85, 0.26, 45.17], [0.95, 6.64, 44.64], [5.48, 3.54, 44.47], [6.84, 5.32, 43.79], [3.24, 2.26, 43.71], [0.46, 2.24, 43.23], [1.69, 4.68, 43.06], [5.95, 3.78, 42.62], [0.17, 6.31, 42.66], [1.86, 2.95, 42.64], [5.79, 2.02, 42.38], [0.44, 10.29, 41.96], [7.39, 4.49, 41.61], [2.81, 1.46, 41.51], [1.45, 3.21, 40.75], [0.97, 6.09, 40.64], [7.86, 0.33, 40.21], [6.62, 2.69, 39.81], [2.36, 1.71, 39.61], [8.17, 4.24, 39.59], [6.44, 0.93, 39.56], [6.63, 5.87, 39.34], [7.87, 8.3, 39.02], [0.98, 2.45, 38.54], [1.46, 5.31, 38.43], [6.92, 1.16, 37.67], [7.39, 4.04, 37.56], [0.5, 9.99, 37.09], [1.73, 0.62, 36.76], [1.93, 5.55, 36.54], [0.2, 2.24, 36.51], [6.01, 4.78, 36.49], [1.75, 3.79, 36.29], [0.51, 6.17, 35.91], [7.39, 0.39, 35.46], [6.91, 3.27, 35.36], [1.45, 10.92, 34.6], [0.97, 2.0, 34.49], [7.96, 8.0, 34.14], [2.61, 4.41, 33.78], [6.51, 3.56, 33.45], [0.03, 0.19, 33.39], [2.42, 2.68, 33.47], [6.73, 1.82, 32.94], [7.92, 4.29, 32.92], [5.15, 4.24, 32.41], [1.54, 1.2, 32.27], [2.89, 3.01, 31.63], [7.46, 11.68, 31.38], [0.54, 6.27, 31.1], [5.78, 2.83, 30.32], [1.98, 1.65, 30.33], [0.05, 9.91, 30.37], [6.07, 1.05, 30.66], [2.08, 11.78, 29.76], [0.4, 2.14, 29.95], [3.09, 2.73, 29.3], [6.07, 0.28, 29.12]], "largest_force_eV_per_A": 0.048}, "notes_on_the_results": {"warnings": ["PbZrO₃'s bare levels, and so the dipole, are those of its partly filled plane, and may be far from a real surface's. So may the line-up, where the crystals hardly bond.", "In the slab of ZrMo₂O₈, the elements' potentials have shifted from the bulk's by amounts that differ by 0.29 eV, and their mean places its edges.", "The joined cell has rearranged, moving an atom of Pb in PbZrO₃ by 1.6 Å and an atom of O in ZrMo₂O₈ by 1.4 Å, and another search could end elsewhere.", "The crystals have begun to react or mix, and the values include that. These atoms have lost at least half of their shortest bonds to their own crystal, and are bonded to the other: 1 O of ZrMo₂O₈ (from Zr to Zr).", "Alone, the slab of ZrMo₂O₈ has rearranged, moving an atom of O by 1.2 Å, much as in the joined cell. Its bare levels are that slab's, and the work is measured against it."]}, "run_times": ["structure search with the learned potential PET-MAD and D3 (272 atoms): 870 s on 16 vCPUs (Intel Xeon).", "r²SCAN+rVV10 potentials and edges of a bulk crystal in our DFT code, 2 runs (22 to 40 atoms): 9 to 16 s each on 16 vCPUs (AMD EPYC, Intel Xeon).", "HSE06 band edges of a bulk crystal in our DFT code, 2 runs (22 to 40 atoms): 20 to 50 s each on 60 vCPUs (AMD EPYC).", "r²SCAN+rVV10 relaxation of a slab in our DFT code, 5 runs (132 to 272 atoms): 133 to 1,953 s each on 16 vCPUs (AMD EPYC, Intel Xeon).", "r²SCAN+rVV10 single point of a slab in our DFT code, 2 runs (272 atoms): 299 to 308 s each on 60 vCPUs (Intel Xeon).", "r²SCAN+rVV10 single point of a slab in our DFT code, 3 runs (132 to 140 atoms): 107 to 148 s each on 16 vCPUs (AMD EPYC)."]}